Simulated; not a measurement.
{"material": "P6₃/mmc Be(0001) on Pm-3m RbHgF₃(110)", "family": "metals on semiconductors and insulators", "design": {"substrate": "RbHgF3", "film": "Be", "fit": 1}, "method": "One abrupt interface between two stoichiometric slabs in vacuum, at 0 K, with the film strained to the substrate. Indices are on the axes of each space group's standard setting. Each crystal was relaxed beforehand in r²SCAN+rVV10 in VASP. The learned potential PET-MAD ranked its faces and endings, and with D3 chose the arrangement, and but for magnetic metals and some other magnets set the film's thinning and inner displacements and each slab's far face, which DFT holds as they are. r²SCAN+rVV10 in our DFT code (PAW, 480 eV, dipole correction) relaxed up to 6 Å on each side of the interface, and the same atoms of each slab alone, for up to three pairs of endings. The values are those of the pair with the highest work of separation less the cost of its two cuts, which is the potential's less what the bare slabs gain in DFT. Band edges are those of the unstrained bulk crystals in HSE06, plus any spin–orbit shift from r²SCAN in VASP, lined up by the atoms' potentials in each slab's middle, and followed to the interface along any field there.", "check_against_measurements": {"summary": "The barriers were compared with published measurements on 249 pairs, whatever face was measured and with a pair's two barriers related by its measured gap, and were 0.45 eV off for electrons and 0.53 for holes (root mean square), with the largest misses on wide gaps. Their differences between two substrates under one metal beat predicting none, though for electrons only narrowly without the gaps of over 5 eV, but those between two metals on one substrate didn't: they were 0.44 eV off against 0.38, though 70% of those measured at 0.2 eV or more had the right sign. The works were compared with those of 62 pairs, mostly from liquid drops on ceramics or glass and then raised by 28% (the median by which the solid metals' calculated surface energies exceed their liquids' measured surface tensions), and were 0.76 J/m² too high on average, most of all on nitrides, SiC and diamond, and their differences were worse than predicting none (1.04 against 0.54 J/m²). The dipole is unchecked. Where two metals' barriers were calculated to differ by 0.65 eV or more, the measured difference was typically a third of that, so a ranking of metals is the calculation's, and may not hold in real contacts. The 25 electron barriers that were calculated at 0.6 eV or less, with 1.5 eV or more for holes, were 0.5 eV too low on average. About a fifth of the library was added after this comparison: most of its magnets, ordered alloys and semimetals, every crystal of over 24 atoms, and those with Pr, Nd or a noble gas. Eleven electron barriers with those metals, seven of them Cr's, were then 0.77 eV off, or 0.43 without Cr on BN, which was 2.2 eV too low. Three more were stopped unfinished.", "properties": {"electron barrier": {"bar": "missed, with an error in a change of substrate of 0.63 eV, against a bar of 0.40 and 1.31 for predicting no change", "least_change_taken_as_resolved": "0.65 eV"}, "hole barrier": {"bar": "missed, with an error in a change of substrate of 0.80 eV, against a bar of 0.40 and 1.71 for predicting no change", "least_change_taken_as_resolved": "0.8 eV"}}, "failed": {"a barrier's change between two metals on one substrate": "an error of 0.44 eV, against a bar of 0.40 and 0.38 for predicting no change", "work of separation": "an error in a change of 1.04 J/m², against a bar of 0.45 and 0.54 for predicting no change"}}, "known_limit": "Against measurements of liquid metals on crystals with a gap, this method's works of separation did worse than predicting no change. They are those of ideal, clean faces, and can be many times the measured ones, above all on diamond, SiC and nitrides.", "warnings": ["Nothing tests how far the two crystals would react in time, or whether this interface could be grown. Other faces, endings or oxygen contents can give very different values."], "caution": "Some of these results are doubtful; see the notes after them.", "substrate": {"formula": "RbHgF3", "space_group": "Pm-3m", "lattice_lengths_A": [4.53, 4.53, 4.53], "face": "(110)", "cells_in_the_ending": 1, "outer_planes_before_relaxing": "F, RbHgF at 1.6 Å (the cut goes through a plane of F₂, and leaves it partly filled, with F)", "on_the_relaxed_bare_face": "each element's outermost atom lies at a depth of 0.0 Å for F, 1.1 Å for Hg and 1.2 Å for Rb", "hse06_gap_eV": 2.22, "r2scan_rvv10_gap_without_spin_orbit_coupling_eV": 1.08, "spin_orbit_coupling_included": true, "bare_ionisation_energy_eV": 7.3, "bare_electron_affinity_eV": 5.08}, "film": {"formula": "Be", "space_group": "P6_3/mmc", "lattice_lengths_A": [2.261, 2.261, 3.574], "face": "(0001)", "cells_in_the_ending": 1, "outer_planes_before_relaxing": "Be, Be at 1.8 Å", "note": "The lattice lengths are the unstrained crystal's, and the bare levels the strained film's.", "bare_work_function_eV": 5.44}, "fit": "20 cells of Be(0001) on 3 of RbHgF₃(110), with [10-10] along [1-11], in 87.0 Å² and 225 atoms; the film is strained by +0.1% and −1.9% in the plane and +0.1% along its normal", "values": {"electron_barrier_eV": 0.1, "hole_barrier_eV": 2.13, "work_of_separation_J_per_m2": 1.69, "shortest_distance_across_A": 1.5, "interface_dipole_eV": 0.26}, "standard_errors": {"electron_barrier_eV": 0.2, "hole_barrier_eV": 0.2, "interface_dipole_eV": 0.2}, "definitions": {"electron_barrier_eV": "The substrate's conduction edge less the Fermi level.", "hole_barrier_eV": "The Fermi level less the substrate's valence edge.", "work_of_separation_J_per_m2": "The energy to part the interface into two relaxed slabs, with the film still strained.", "shortest_distance_across_A": "The shortest distance between an atom of the substrate and one of the film.", "interface_dipole_eV": "How far joining raises the film's levels against the substrate's, from where a common vacuum level puts them.", "standard_errors": "Rough allowances for tied endings, a field in a slab, charge in r²SCAN's bands or a semimetal's gap on the k-mesh. They aren't statistical, and leave out the method's own error."}, "search": ["the learned potential PET-MAD, with D3's dispersion, relaxed 32 placings, and has a work of separation of 1.80 J/m² for this one", "RbHgF₃ ends, before relaxing and in one cell of its face, in F, RbHgF at 1.6 Å (the cut goes through a plane of F₂, and leaves it partly filled, with F)", "Be ends, before relaxing and in one cell of its face, in Be, Be at 1.8 Å"], "other_endings": [], "bonding": "shortest distance across 1.50 Å (Be–F, the film's atom first); contacts within 1.17 times their covalent radii and 0.7 Å of both atoms' shortest: Be–F 10.3 per nm² at 1.50–1.75 Å, Be–Hg 8.0 per nm² at 2.32–2.64 Å, Be–Rb 2.3 per nm² at 3.28–3.53 Å", "structure": {"cell_A": [[4.53, 6.406, 0.0], [-9.059, 6.406, 0.0], [0.0, 0.0, 44.8]], "symbols": "F Rb Hg F F F Rb Hg F F F Rb Hg F F F Rb Hg F F F Rb Hg F F F Rb Hg F F F Rb Hg F F F Rb Hg F F F Rb Hg F F F Rb Hg F F F Rb Hg F F F Rb Hg F F F Rb Hg F F F Rb Hg F F F Rb Hg F F F Rb Hg F F F Rb Hg F F F Rb Hg F F F Rb Hg F F F Rb Hg F F F Rb Hg F F Be Be Be Be Be Be Be Be Be Be Be Be Be Be Be Be Be Be Be Be Be Be Be Be Be Be Be Be Be Be Be Be Be Be Be Be Be Be Be Be Be Be Be Be Be Be Be Be Be Be Be Be Be Be Be Be Be Be Be Be Be Be Be Be Be Be Be Be Be Be Be Be Be Be Be Be Be Be Be Be Be Be Be Be Be Be Be Be Be Be Be Be Be Be Be Be Be Be Be Be Be Be Be Be Be Be Be Be Be Be Be Be Be Be Be Be Be Be Be Be", "substrate_atoms": 105, "positions_from_the_learned_potential_A": [[-2.27, 11.1, 6.59], [-4.53, 5.85, 7.86], [-2.26, 9.37, 7.73], [-4.53, 9.27, 8.24], [-2.26, 7.43, 8.62], [-2.28, 10.94, 9.59], [-4.54, 9.68, 11.03], [-2.26, 6.44, 10.78], [-4.53, 6.58, 10.9], [-2.26, 11.21, 12.42], [-2.26, 8.01, 12.42], [-4.53, 6.41, 14.02], [-2.26, 9.61, 14.02], [-4.53, 9.61, 14.02], [-2.26, 8.01, 15.63], [-2.26, 11.21, 15.63], [-4.53, 9.61, 17.23], [-2.26, 6.41, 17.23], [-4.53, 6.41, 17.23], [-2.26, 11.21, 18.83], [-2.26, 8.01, 18.83], [-4.53, 6.41, 20.43], [-2.26, 9.61, 20.43], [-4.53, 9.61, 20.43], [-2.26, 8.01, 22.03], [-2.26, 11.21, 22.03], [-4.53, 9.64, 23.31], [-2.28, 6.36, 23.64], [-4.55, 6.19, 23.46], [-6.71, 4.77, 25.46], [-2.22, 7.9, 25.26], [-4.55, 6.59, 26.16], [-2.8, 9.84, 27.16], [-4.62, 9.45, 25.99], [-7.17, 6.73, 27.96], [2.26, 4.7, 6.59], [-4.53, 12.25, 7.86], [-6.79, 9.37, 7.73], [0.0, 2.86, 8.24], [-6.79, 7.43, 8.62], [2.25, 4.53, 9.59], [-0.01, 3.27, 11.03], [-6.79, 6.44, 10.78], [0.0, 0.18, 10.9], [2.26, 4.8, 12.42], [-6.79, 8.01, 12.42], [0.0, 0.0, 14.02], [2.26, 3.2, 14.02], [0.0, 3.2, 14.02], [-6.79, 8.01, 15.63], [2.26, 4.8, 15.63], [0.0, 3.2, 17.23], [-6.79, 6.41, 17.23], [0.0, 0.0, 17.23], [2.26, 4.8, 18.83], [-6.79, 8.01, 18.83], [0.0, 0.0, 20.43], [2.26, 3.2, 20.43], [0.0, 3.2, 20.43], [-6.79, 8.01, 22.03], [2.26, 4.8, 22.03], [0.05, 3.18, 23.33], [-6.79, 6.39, 23.63], [-4.53, 12.78, 23.38], [2.37, 4.92, 25.39], [-6.85, 7.94, 25.32], [-0.06, 0.14, 26.09], [-6.73, 9.66, 27.04], [0.15, 3.29, 26.03], [2.2, 6.55, 28.14], [-2.27, 4.7, 6.59], [0.0, 5.85, 7.86], [-2.26, 2.96, 7.73], [0.0, 9.27, 8.24], [2.27, 7.43, 8.62], [-2.28, 4.53, 9.59], [-4.54, 3.27, 11.03], [2.27, 6.44, 10.78], [0.0, 6.58, 10.9], [-2.26, 4.8, 12.42], [-2.26, 1.6, 12.42], [0.0, 6.41, 14.02], [-2.26, 3.2, 14.02], [0.0, 9.61, 14.02], [-2.26, 1.6, 15.63], [-2.26, 4.8, 15.63], [0.0, 9.61, 17.23], [2.26, 6.41, 17.23], [0.0, 6.41, 17.23], [-2.26, 4.8, 18.83], [-2.26, 1.6, 18.83], [0.0, 6.41, 20.43], [-2.26, 3.2, 20.43], [0.0, 9.61, 20.43], [-2.26, 1.6, 22.03], [-2.26, 4.8, 22.03], [-0.09, 9.57, 23.73], [2.26, 6.43, 23.62], [0.0, 6.28, 23.4], [-2.46, 4.75, 25.52], [2.21, 8.04, 25.38], [0.02, 6.24, 26.1], [-1.83, 3.21, 27.09], [-0.18, 8.9, 27.04], [-1.73, 6.93, 28.19], [-5.56, 7.2, 38.21], [-6.3, 6.15, 36.37], [-5.56, 7.21, 34.59], [-6.31, 6.14, 32.79], [-5.58, 7.21, 31.03], [-6.25, 6.17, 29.15], [-5.33, 9.45, 38.21], [-6.08, 8.39, 36.37], [-5.33, 9.45, 34.59], [-6.08, 8.39, 32.8], [-5.31, 9.47, 31.04], [-6.01, 8.46, 29.24], [-3.29, 10.41, 38.21], [-4.04, 9.36, 36.37], [-3.29, 10.41, 34.59], [-4.04, 9.35, 32.81], [-3.27, 10.38, 31.03], [-4.03, 9.32, 29.22], [-7.6, 6.24, 38.21], [-3.81, 11.6, 36.37], [-7.6, 6.25, 34.59], [-3.81, 11.59, 32.81], [-7.61, 6.23, 31.0], [-3.9, 11.49, 29.31], [-7.37, 8.48, 38.21], [-8.12, 7.43, 36.37], [-7.37, 8.49, 34.59], [-8.12, 7.43, 32.79], [-7.36, 8.48, 30.97], [-8.11, 7.44, 29.12], [1.92, 4.32, 38.21], [1.17, 3.27, 36.37], [1.91, 4.32, 34.59], [1.17, 3.27, 32.8], [1.92, 4.33, 30.99], [1.18, 3.28, 29.18], [-5.1, 11.69, 38.21], [-5.85, 10.64, 36.37], [-5.11, 11.69, 34.59], [-5.86, 10.64, 32.81], [-5.13, 11.69, 31.06], [-5.81, 10.59, 29.22], [-0.35, 1.12, 38.21], [3.43, 6.47, 36.37], [-0.35, 1.12, 34.59], [3.43, 6.48, 32.82], [-0.36, 1.11, 31.02], [3.51, 6.44, 29.24], [-0.12, 3.36, 38.21], [-0.87, 2.31, 36.37], [-0.12, 3.36, 34.59], [-0.87, 2.31, 32.8], [-0.11, 3.37, 31.03], [-0.8, 2.34, 29.21], [0.1, 5.6, 38.21], [-0.64, 4.55, 36.37], [0.1, 5.6, 34.59], [-0.64, 4.55, 32.82], [0.1, 5.62, 31.06], [-0.59, 4.53, 29.25], [2.14, 6.56, 38.21], [1.4, 5.51, 36.37], [2.14, 6.57, 34.59], [1.4, 5.51, 32.81], [2.14, 6.58, 31.06], [1.33, 5.48, 29.2], [-2.16, 2.4, 38.21], [1.62, 7.75, 36.37], [-2.16, 2.4, 34.59], [1.63, 7.76, 32.8], [-2.15, 2.41, 30.99], [1.61, 7.81, 29.19], [-1.93, 4.64, 38.21], [-2.68, 3.59, 36.37], [-1.94, 4.64, 34.59], [-2.67, 3.6, 32.81], [-1.91, 4.67, 30.99], [-2.66, 3.63, 29.22], [-1.71, 6.88, 38.21], [-2.45, 5.83, 36.37], [-1.71, 6.89, 34.59], [-2.45, 5.83, 32.8], [-1.7, 6.9, 31.09], [-2.52, 5.8, 29.21], [0.33, 7.84, 38.21], [-0.42, 6.79, 36.37], [0.33, 7.85, 34.59], [-0.41, 6.8, 32.82], [0.33, 7.85, 30.98], [-0.43, 6.76, 29.31], [-3.97, 3.68, 38.21], [-0.19, 9.03, 36.37], [-3.97, 3.68, 34.59], [-0.18, 9.05, 32.76], [-3.97, 3.7, 31.0], [-0.08, 9.21, 28.47], [-3.75, 5.92, 38.21], [-4.49, 4.87, 36.37], [-3.75, 5.93, 34.59], [-4.49, 4.87, 32.83], [-3.75, 5.94, 31.05], [-4.47, 4.94, 29.26], [-3.52, 8.16, 38.21], [-4.27, 7.11, 36.37], [-3.52, 8.17, 34.59], [-4.27, 7.11, 32.83], [-3.51, 8.16, 31.04], [-4.31, 7.13, 29.35], [-1.48, 9.13, 38.21], [-2.23, 8.07, 36.37], [-1.48, 9.13, 34.59], [-2.22, 8.08, 32.81], [-1.46, 9.11, 30.98], [-2.29, 8.14, 29.19], [-5.78, 4.96, 38.21], [-2.0, 10.32, 36.37], [-5.79, 4.96, 34.59], [-1.99, 10.31, 32.82], [-5.77, 4.97, 31.03], [-1.94, 10.35, 29.27]], "relaxed_positions_A": [[-2.27, 11.1, 6.59], [-4.53, 5.85, 7.86], [-2.26, 9.37, 7.73], [-4.53, 9.27, 8.24], [-2.26, 7.43, 8.62], [-2.28, 10.94, 9.59], [-4.54, 9.68, 11.03], [-2.26, 6.44, 10.78], [-4.53, 6.58, 10.9], [-2.26, 11.21, 12.42], [-2.26, 8.01, 12.42], [-4.53, 6.41, 14.02], [-2.26, 9.61, 14.02], [-4.53, 9.61, 14.02], [-2.26, 8.01, 15.63], [-2.26, 11.21, 15.63], [-4.53, 9.61, 17.23], [-2.26, 6.41, 17.23], [-4.53, 6.41, 17.23], [-2.26, 11.21, 18.83], [-2.26, 8.01, 18.83], [-4.53, 6.41, 20.43], [-2.26, 9.61, 20.43], [-4.53, 9.61, 20.43], [-2.26, 8.01, 22.03], [-2.26, 11.21, 22.03], [-4.55, 9.63, 23.33], [-2.28, 6.36, 23.64], [-4.54, 6.19, 23.38], [-6.72, 4.75, 25.39], [-2.18, 7.92, 25.22], [-4.54, 6.6, 26.13], [-2.79, 9.85, 27.18], [-4.63, 9.48, 25.96], [-7.16, 6.74, 27.92], [2.26, 4.7, 6.59], [-4.53, 12.25, 7.86], [-6.79, 9.37, 7.73], [0.0, 2.86, 8.24], [-6.79, 7.43, 8.62], [2.25, 4.53, 9.59], [-0.01, 3.27, 11.03], [-6.79, 6.44, 10.78], [0.0, 0.18, 10.9], [2.26, 4.8, 12.42], [-6.79, 8.01, 12.42], [0.0, 0.0, 14.02], [2.26, 3.2, 14.02], [0.0, 3.2, 14.02], [-6.79, 8.01, 15.63], [2.26, 4.8, 15.63], [0.0, 3.2, 17.23], [-6.79, 6.41, 17.23], [0.0, 0.0, 17.23], [2.26, 4.8, 18.83], [-6.79, 8.01, 18.83], [0.0, 0.0, 20.43], [2.26, 3.2, 20.43], [0.0, 3.2, 20.43], [-6.79, 8.01, 22.03], [2.26, 4.8, 22.03], [0.05, 3.18, 23.32], [-6.79, 6.36, 23.63], [-4.54, 12.76, 23.31], [2.37, 4.93, 25.35], [-6.83, 7.94, 25.21], [-0.06, 0.17, 26.04], [-6.73, 9.68, 27.07], [0.15, 3.26, 25.97], [2.17, 6.58, 28.2], [-2.27, 4.7, 6.59], [0.0, 5.85, 7.86], [-2.26, 2.96, 7.73], [0.0, 9.27, 8.24], [2.27, 7.43, 8.62], [-2.28, 4.53, 9.59], [-4.54, 3.27, 11.03], [2.27, 6.44, 10.78], [0.0, 6.58, 10.9], [-2.26, 4.8, 12.42], [-2.26, 1.6, 12.42], [0.0, 6.41, 14.02], [-2.26, 3.2, 14.02], [0.0, 9.61, 14.02], [-2.26, 1.6, 15.63], [-2.26, 4.8, 15.63], [0.0, 9.61, 17.23], [2.26, 6.41, 17.23], [0.0, 6.41, 17.23], [-2.26, 4.8, 18.83], [-2.26, 1.6, 18.83], [0.0, 6.41, 20.43], [-2.26, 3.2, 20.43], [0.0, 9.61, 20.43], [-2.26, 1.6, 22.03], [-2.26, 4.8, 22.03], [-0.06, 9.57, 23.75], [2.25, 6.43, 23.62], [-0.0, 6.29, 23.34], [-2.42, 4.75, 25.45], [2.19, 8.06, 25.3], [0.02, 6.26, 26.09], [-1.79, 3.24, 27.12], [-0.14, 8.82, 27.21], [-1.72, 6.92, 28.23], [-5.55, 7.21, 38.24], [-6.3, 6.16, 36.41], [-5.55, 7.21, 34.62], [-6.3, 6.15, 32.81], [-5.59, 7.21, 31.04], [-6.24, 6.17, 29.12], [-5.32, 9.45, 38.24], [-6.07, 8.4, 36.41], [-5.33, 9.45, 34.62], [-6.08, 8.4, 32.82], [-5.31, 9.46, 31.06], [-6.0, 8.45, 29.29], [-3.29, 10.41, 38.24], [-4.03, 9.36, 36.41], [-3.29, 10.41, 34.62], [-4.03, 9.35, 32.83], [-3.28, 10.37, 31.05], [-4.06, 9.31, 29.24], [-7.59, 6.25, 38.24], [-3.81, 11.6, 36.41], [-7.59, 6.25, 34.62], [-3.81, 11.59, 32.83], [-7.63, 6.22, 31.0], [-3.9, 11.49, 29.35], [-7.36, 8.49, 38.24], [-8.11, 7.44, 36.41], [-7.36, 8.49, 34.62], [-8.11, 7.44, 32.81], [-7.36, 8.48, 30.99], [-8.12, 7.45, 29.1], [1.92, 4.33, 38.24], [1.18, 3.27, 36.41], [1.92, 4.33, 34.62], [1.17, 3.27, 32.82], [1.92, 4.34, 31.01], [1.18, 3.27, 29.2], [-5.1, 11.69, 38.24], [-5.84, 10.64, 36.41], [-5.1, 11.69, 34.62], [-5.85, 10.64, 32.83], [-5.14, 11.69, 31.09], [-5.82, 10.59, 29.25], [-0.34, 1.12, 38.24], [3.44, 6.48, 36.41], [-0.34, 1.13, 34.62], [3.44, 6.48, 32.84], [-0.38, 1.11, 31.04], [3.54, 6.44, 29.25], [-0.12, 3.36, 38.24], [-0.86, 2.31, 36.41], [-0.12, 3.37, 34.62], [-0.86, 2.32, 32.82], [-0.1, 3.37, 31.04], [-0.78, 2.34, 29.23], [0.11, 5.61, 38.24], [-0.64, 4.56, 36.41], [0.11, 5.61, 34.62], [-0.63, 4.55, 32.83], [0.11, 5.61, 31.08], [-0.59, 4.52, 29.28], [2.15, 6.57, 38.24], [1.4, 5.52, 36.41], [2.15, 6.57, 34.62], [1.4, 5.51, 32.84], [2.13, 6.56, 31.09], [1.3, 5.45, 29.21], [-2.15, 2.4, 38.24], [1.63, 7.76, 36.41], [-2.15, 2.41, 34.62], [1.63, 7.77, 32.82], [-2.12, 2.41, 31.01], [1.62, 7.82, 29.22], [-1.93, 4.65, 38.24], [-2.67, 3.59, 36.41], [-1.93, 4.65, 34.62], [-2.67, 3.6, 32.82], [-1.89, 4.69, 31.01], [-2.66, 3.64, 29.24], [-1.7, 6.89, 38.24], [-2.45, 5.84, 36.41], [-1.7, 6.89, 34.62], [-2.45, 5.83, 32.83], [-1.71, 6.9, 31.12], [-2.55, 5.79, 29.22], [0.34, 7.85, 38.24], [-0.41, 6.8, 36.41], [0.34, 7.85, 34.62], [-0.4, 6.8, 32.84], [0.33, 7.86, 30.93], [-0.45, 6.72, 29.33], [-3.97, 3.68, 38.24], [-0.18, 9.04, 36.41], [-3.97, 3.69, 34.62], [-0.18, 9.04, 32.76], [-3.96, 3.7, 30.98], [-0.12, 9.17, 28.67], [-3.74, 5.93, 38.24], [-4.49, 4.88, 36.41], [-3.74, 5.93, 34.62], [-4.49, 4.87, 32.85], [-3.75, 5.94, 31.07], [-4.49, 4.94, 29.25], [-3.51, 8.17, 38.24], [-4.26, 7.12, 36.41], [-3.51, 8.17, 34.62], [-4.27, 7.11, 32.85], [-3.52, 8.15, 31.06], [-4.32, 7.12, 29.37], [-1.47, 9.13, 38.24], [-2.22, 8.08, 36.41], [-1.48, 9.13, 34.62], [-2.22, 8.09, 32.83], [-1.45, 9.1, 30.96], [-2.31, 8.13, 29.22], [-5.78, 4.97, 38.24], [-1.99, 10.32, 36.41], [-5.78, 4.97, 34.62], [-1.99, 10.32, 32.83], [-5.78, 4.97, 31.05], [-1.96, 10.36, 29.29]], "largest_force_eV_per_A": 0.021}, "notes_on_the_results": {"warnings": ["RbHgF₃'s bare levels, and so the dipole, are those of its partly filled plane, and may be far from a real surface's. So may the line-up, where the crystals hardly bond.", "The Fermi level has reached r²SCAN's own conduction band, whose carriers hold it back, so the barriers are less sure. The edges are read just behind the relaxed atoms.", "The joined cell has rearranged, moving an atom of F in RbHgF₃ by 2.2 Å, and another search could end elsewhere.", "The crystals have begun to react or mix, and the values include that. These atoms have lost at least half of their shortest bonds to their own crystal, and are bonded to the other: 4 F of RbHgF₃ (from Hg to Be)."]}, "run_times": ["structure search with the learned potential PET-MAD and D3 (225 atoms): 882 s on 16 vCPUs (AMD EPYC).", "r²SCAN+rVV10 potentials and edges of a bulk crystal in our DFT code (5 atoms): 4 s on 16 vCPUs (AMD EPYC).", "HSE06 band edges of a bulk crystal in our DFT code (5 atoms): 5 s on 16 vCPUs (AMD EPYC).", "r²SCAN+rVV10 relaxation of a slab in our DFT code, 3 runs (105 to 225 atoms): 65 to 901 s each on 16 vCPUs (AMD EPYC, Intel Xeon).", "r²SCAN+rVV10 single point of a slab in our DFT code, 3 runs (105 to 225 atoms): 30 to 873 s each on 16 vCPUs (AMD EPYC, Intel Xeon)."]}